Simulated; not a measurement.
{"material": "Fm-3m GeTe(100) on I-42m Cu₂HgSiTe₄(001)", "family": "junctions of semiconductors and insulators", "design": {"substrate": "Cu2HgSiTe4", "film": "GeTe Fm-3m", "fit": 1}, "method": "One abrupt interface between two stoichiometric slabs in vacuum, at 0 K, with the film strained to the substrate. Indices are on the axes of each space group's standard setting. Each crystal was relaxed beforehand in r²SCAN+rVV10 in VASP. The learned potential PET-MAD ranked its faces and endings, and with D3 chose the arrangement, and but for magnetic metals and some other magnets set the film's thinning and inner displacements and each slab's far face, which DFT holds as they are. r²SCAN+rVV10 in our DFT code (PAW, 480 eV, dipole correction) relaxed up to 6 Å on each side of the interface, and the same atoms of each slab alone, for up to three pairs of endings. The values are those of the pair with the highest work of separation less the cost of its two cuts, which is the potential's less what the bare slabs gain in DFT. Band edges are those of the unstrained bulk crystals in HSE06, plus any spin–orbit shift from r²SCAN in VASP, lined up by the atoms' potentials in each slab's middle, and followed to the interface along any field there.", "check_against_measurements": {"summary": "The valence offsets were compared with published measurements on 103 pairs, whatever face was measured, and the conduction offsets on 40, many of them derived from measured gaps. They were 0.91 and 0.93 eV off (root mean square). Half of the valence offsets were within 0.38 eV, but 19 missed by over 1 eV, and the worst by 3.9 eV. Sorted afterwards, those with a face that is said to be made neutral by a partly filled plane, or with a warning of a field, did no better than predicting no change, and those with a gap of over 6 eV were about 1.2 eV off. The work and the dipole are unchecked. About a fifth of the library was added after this comparison: most of its magnets, ordered alloys and semimetals, every crystal of over 24 atoms, and those with Pr, Nd or a noble gas.", "properties": {"valence offset": {"bar": "missed, with a mean error in a change of 0.92 eV, against a bar of 0.35 and 1.76 for predicting no change", "least_change_taken_as_resolved": "0.95 eV"}, "conduction offset": {"bar": "missed, with a mean error in a change of 0.70 eV, against a bar of 0.35 and 1.42 for predicting no change", "least_change_taken_as_resolved": "0.95 eV"}}}, "warnings": ["Spin–orbit coupling may close or invert Cu₂HgSiTe₄'s gap, which these edges don't allow for, so they may be out by a few tenths of an eV.", "Spin–orbit coupling may close or invert GeTe's gap, which these edges don't allow for, so they may be out by a few tenths of an eV.", "Nothing tests how far the two crystals would react in time, or whether this interface could be grown. Other faces, endings or oxygen contents can give very different values."], "caution": "Some of these results are doubtful; see the notes after them.", "substrate": {"formula": "Cu2HgSiTe4", "space_group": "I-42m", "lattice_lengths_A": [6.121, 6.121, 11.793], "face": "(001)", "cells_in_the_ending": 1, "outer_planes_before_relaxing": "Cu, Te₂ at 1.4 Å, HgSi at 2.9 Å (the cut goes through a plane of Cu₂, and leaves it partly filled, with Cu)", "on_the_relaxed_bare_face": "each element's outermost atom lies at a depth of 0.0 Å for Cu, 0.0 Å for Te, 1.6 Å for Hg and 1.7 Å for Si", "hse06_gap_eV": 0.69, "r2scan_rvv10_gap_without_spin_orbit_coupling_eV": 0.3, "spin_orbit_coupling_included": true, "bare_ionisation_energy_eV": 4.79, "bare_electron_affinity_eV": 4.1}, "film": {"formula": "GeTe", "space_group": "Fm-3m", "lattice_lengths_A": [5.945, 5.945, 5.945], "face": "(100)", "cells_in_the_ending": 1, "outer_planes_before_relaxing": "GeTe, GeTe at 3.0 Å", "on_the_relaxed_bare_face": "each element's outermost atom lies at a depth of 0.0 Å for Te and 0.2 Å for Ge", "note": "The lattice lengths are the unstrained crystal's, and the bare levels the strained film's.", "hse06_gap_eV": 0.28, "r2scan_rvv10_gap_without_spin_orbit_coupling_eV": 0.12, "spin_orbit_coupling_included": true, "bare_ionisation_energy_eV": 4.42, "bare_electron_affinity_eV": 4.14}, "fit": "2 cells of GeTe(100) on 1 of Cu₂HgSiTe₄(001), with [010] along [100], in 37.5 Å² and 64 atoms; the film is strained by +3.0% and +3.0% in the plane and −0.1% along its normal", "values": {"valence_offset_eV": 0.31, "conduction_offset_eV": -0.1, "work_of_separation_J_per_m2": 0.51, "shortest_distance_across_A": 2.53, "interface_dipole_eV": -0.05, "alignment": "between types I and II, as the two conduction edges are nearly level"}, "standard_errors": {}, "definitions": {"valence_offset_eV": "The film's valence edge less the substrate's.", "conduction_offset_eV": "The film's conduction edge less the substrate's.", "work_of_separation_J_per_m2": "The energy to part the interface into two relaxed slabs, with the film still strained.", "shortest_distance_across_A": "The shortest distance between an atom of the substrate and one of the film.", "interface_dipole_eV": "How far joining raises the film's levels against the substrate's, from where a common vacuum level puts them."}, "search": ["the learned potential PET-MAD, with D3's dispersion, relaxed 32 placings, and has a work of separation of 0.48 J/m² for this one", "Cu₂HgSiTe₄ ends, before relaxing and in one cell of its face, in Cu, Te₂ at 1.4 Å, HgSi at 2.9 Å (the cut goes through a plane of Cu₂, and leaves it partly filled, with Cu)", "GeTe ends, before relaxing and in one cell of its face, in GeTe, GeTe at 3.0 Å"], "other_endings": [], "bonding": "shortest distance across 2.53 Å (Ge–Cu, the film's atom first); contacts within 1.17 times their covalent radii and 0.7 Å of both atoms' shortest: Ge–Cu 2.7 per nm² at 2.53 Å, Te–Cu 2.7 per nm² at 2.69 Å", "structure": {"cell_A": [[6.121, 0.0, 0.0], [0.0, 6.121, 0.0], [0.0, 0.0, 60.48]], "symbols": "Cu Te Te Hg Si Te Te Cu Cu Te Te Hg Si Te Te Cu Cu Te Te Hg Si Te Te Cu Cu Te Te Hg Si Te Te Cu Ge Te Ge Te Ge Te Ge Te Ge Te Ge Te Ge Te Ge Te Ge Te Ge Te Ge Te Ge Te Ge Te Ge Te Ge Te Ge Te", "substrate_atoms": 32, "positions_from_the_learned_potential_A": [[3.06, 0.05, 7.75], [1.2, 4.62, 7.78], [4.97, 1.53, 7.78], [3.05, 3.05, 9.28], [6.12, 6.12, 9.44], [4.69, 4.71, 10.99], [1.43, 1.41, 11.0], [6.12, 3.06, 12.35], [3.06, 6.12, 12.35], [4.46, 1.66, 13.7], [1.66, 4.46, 13.7], [0.0, 0.0, 15.3], [3.06, 3.06, 15.3], [1.66, 1.66, 16.89], [4.46, 4.46, 16.89], [3.06, 0.0, 18.24], [0.0, 3.06, 18.24], [1.4, 4.72, 19.59], [4.72, 1.4, 19.59], [3.06, 3.06, 21.19], [0.0, 0.0, 21.19], [4.72, 4.72, 22.79], [1.4, 1.4, 22.79], [6.12, 3.06, 24.14], [3.06, 6.12, 24.14], [4.48, 1.64, 25.51], [1.66, 4.45, 25.48], [0.06, 6.09, 27.13], [3.05, 3.04, 27.08], [1.69, 1.66, 28.73], [4.32, 4.59, 28.62], [5.85, 2.95, 29.85], [5.24, 1.25, 52.59], [5.48, 4.06, 52.73], [5.28, 4.27, 49.94], [5.49, 1.0, 49.84], [5.36, 1.13, 46.69], [5.36, 4.19, 46.69], [5.36, 4.19, 43.72], [5.36, 1.13, 43.72], [5.36, 1.13, 40.75], [5.36, 4.19, 40.75], [5.36, 4.19, 37.78], [5.36, 1.13, 37.78], [5.52, 1.25, 34.67], [5.43, 4.06, 34.63], [5.06, 4.32, 31.81], [5.21, 1.0, 31.66], [2.18, 4.31, 52.59], [2.42, 1.0, 52.73], [2.22, 1.21, 49.94], [2.43, 4.06, 49.84], [2.3, 4.19, 46.69], [2.3, 1.13, 46.69], [2.3, 1.13, 43.72], [2.3, 4.19, 43.72], [2.3, 4.19, 40.75], [2.3, 1.13, 40.75], [2.3, 1.13, 37.78], [2.3, 4.19, 37.78], [2.14, 4.3, 34.63], [2.23, 1.01, 34.69], [2.44, 1.3, 31.83], [2.34, 4.09, 31.82]], "relaxed_positions_A": [[3.06, 0.05, 7.75], [1.2, 4.62, 7.78], [4.97, 1.53, 7.78], [3.05, 3.05, 9.28], [6.12, 6.12, 9.44], [4.69, 4.71, 10.99], [1.43, 1.41, 11.0], [6.12, 3.06, 12.35], [3.06, 6.12, 12.35], [4.46, 1.66, 13.7], [1.66, 4.46, 13.7], [0.0, 0.0, 15.3], [3.06, 3.06, 15.3], [1.66, 1.66, 16.89], [4.46, 4.46, 16.89], [3.06, 0.0, 18.24], [0.0, 3.06, 18.24], [1.4, 4.72, 19.59], [4.72, 1.4, 19.59], [3.06, 3.06, 21.19], [0.0, 0.0, 21.19], [4.72, 4.72, 22.79], [1.4, 1.4, 22.79], [6.12, 3.06, 24.14], [3.06, 6.12, 24.14], [4.49, 1.63, 25.5], [1.68, 4.44, 25.47], [0.07, 6.09, 27.1], [3.06, 3.03, 27.09], [1.67, 1.66, 28.73], [4.33, 4.6, 28.62], [5.83, 2.94, 29.85], [5.23, 1.21, 52.51], [5.47, 4.01, 52.65], [5.27, 4.22, 49.86], [5.48, 0.96, 49.76], [5.35, 1.08, 46.61], [5.35, 4.14, 46.61], [5.35, 4.14, 43.64], [5.35, 1.08, 43.64], [5.35, 1.08, 40.67], [5.35, 4.14, 40.67], [5.35, 4.14, 37.7], [5.35, 1.08, 37.7], [5.52, 1.3, 34.64], [5.38, 4.09, 34.66], [5.06, 4.33, 31.81], [5.25, 1.04, 31.65], [2.17, 4.27, 52.51], [2.41, 0.95, 52.65], [2.21, 1.16, 49.86], [2.42, 4.02, 49.76], [2.29, 4.14, 46.61], [2.29, 1.08, 46.61], [2.29, 1.08, 43.64], [2.29, 4.14, 43.64], [2.29, 4.14, 40.67], [2.29, 1.08, 40.67], [2.29, 1.08, 37.7], [2.29, 4.14, 37.7], [2.14, 4.34, 34.6], [2.26, 1.03, 34.67], [2.45, 1.35, 31.83], [2.3, 4.11, 31.79]], "largest_force_eV_per_A": 0.01}, "notes_on_the_results": {"known_limit": "Our DFT code often warns that a k-mesh, which is shifted off Γ, lacks the crystal's symmetry. For 107 bulk crystals with that warning, the HSE06 gaps were within 0.1 eV of VASP's. Its effect on the slabs is untested. ", "warnings": ["Cu₂HgSiTe₄'s bare levels, and so the dipole, are those of its partly filled plane, and may be far from a real surface's. So may the line-up, where the crystals hardly bond.", "In the slab of GeTe, the elements' potentials have shifted from the bulk's by amounts that differ by 0.28 eV, and their mean places its edges.", "Alone, the slab of Cu₂HgSiTe₄ has rearranged, moving an atom of Cu by 1.3 Å. Its bare levels are that slab's, and the work is measured against it."]}, "run_times": ["structure search with the learned potential PET-MAD and D3 (64 atoms): 121 s on 16 vCPUs (Intel Xeon).", "r²SCAN+rVV10 potentials and edges of a bulk crystal in our DFT code, 2 runs (2 to 8 atoms): 3 to 10 s each on 16 vCPUs (AMD EPYC).", "HSE06 band edges of a bulk crystal in our DFT code, 2 runs (2 to 8 atoms): 5 to 24 s each on 16 vCPUs (AMD EPYC).", "r²SCAN+rVV10 relaxation of a slab in our DFT code, 3 runs (32 to 64 atoms): 64 to 320 s each on 16 vCPUs (AMD EPYC, Intel Xeon).", "r²SCAN+rVV10 single point of a slab in our DFT code, 3 runs (32 to 64 atoms): 22 to 102 s each on 16 vCPUs (AMD EPYC)."]}